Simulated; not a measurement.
{"material": "C2/c SrSiO₃(10-1) on P-3m1 CaMg₂N₂(10-11)", "family": "junctions of semiconductors and insulators", "design": {"substrate": "CaMg2N2", "film": "SrSiO3", "fit": 1}, "method": "One abrupt interface between two stoichiometric slabs in vacuum, at 0 K, with the film strained to the substrate. Indices are on the axes of each space group's standard setting. Each crystal was relaxed beforehand in r²SCAN+rVV10 in VASP. The learned potential PET-MAD ranked its faces and endings, and with D3 chose the arrangement, and but for magnetic metals and some other magnets set the film's thinning and inner displacements and each slab's far face, which DFT holds as they are. r²SCAN+rVV10 in our DFT code (PAW, 480 eV, dipole correction) relaxed up to 6 Å on each side of the interface, and the same atoms of each slab alone, for up to three pairs of endings. The values are those of the pair with the highest work of separation less the cost of its two cuts, which is the potential's less what the bare slabs gain in DFT. Band edges are those of the unstrained bulk crystals in HSE06, plus any spin–orbit shift from r²SCAN in VASP, lined up by the atoms' potentials in each slab's middle, and followed to the interface along any field there.", "check_against_measurements": {"summary": "The valence offsets were compared with published measurements on 103 pairs, whatever face was measured, and the conduction offsets on 40, many of them derived from measured gaps. They were 0.91 and 0.93 eV off (root mean square). Half of the valence offsets were within 0.38 eV, but 19 missed by over 1 eV, and the worst by 3.9 eV. Sorted afterwards, those with a face that is said to be made neutral by a partly filled plane, or with a warning of a field, did no better than predicting no change, and those with a gap of over 6 eV were about 1.2 eV off. The work and the dipole are unchecked. About a fifth of the library was added after this comparison: most of its magnets, ordered alloys and semimetals, every crystal of over 24 atoms, and those with Pr, Nd or a noble gas.", "properties": {"valence offset": {"bar": "missed, with a mean error in a change of 0.92 eV, against a bar of 0.35 and 1.76 for predicting no change", "least_change_taken_as_resolved": "0.95 eV"}, "conduction offset": {"bar": "missed, with a mean error in a change of 0.70 eV, against a bar of 0.35 and 1.42 for predicting no change", "least_change_taken_as_resolved": "0.95 eV"}}}, "warnings": ["Only those faces of SrSiO₃ that have small cells were tried, so it may have one of lower energy.", "Nothing tests how far the two crystals would react in time, or whether this interface could be grown. Other faces, endings or oxygen contents can give very different values."], "substrate": {"formula": "CaMg2N2", "space_group": "P-3m1", "lattice_lengths_A": [3.523, 3.523, 6.041], "face": "(10-11)", "cells_in_the_ending": 1, "outer_planes_before_relaxing": "Mg, CaN at 0.7 Å, N at 1.0 Å, Mg at 1.7 Å", "on_the_relaxed_bare_face": "each element's outermost atom lies at a depth of 0.0 Å for Mg, 0.5 Å for N and 0.6 Å for Ca", "hse06_gap_eV": 3.31, "r2scan_rvv10_gap_without_spin_orbit_coupling_eV": 2.78, "spin_orbit_coupling_included": false, "bare_ionisation_energy_eV": 3.79, "bare_electron_affinity_eV": 0.49}, "film": {"formula": "SrSiO3", "space_group": "C2/c", "lattice_lengths_A": [12.29, 7.119, 10.878], "face": "(10-1)", "cells_in_the_ending": 1, "outer_planes_before_relaxing": "O₂, Sr₂ at 1.0 Å, Si₂O₂ at 1.5 Å, O₄ at 1.7 Å", "on_the_relaxed_bare_face": "each element's outermost atom lies at a depth of 0.0 Å for O, 1.0 Å for Sr and 1.2 Å for Si", "note": "The lattice lengths are the unstrained crystal's, and the bare levels the strained film's.", "hse06_gap_eV": 6.46, "r2scan_rvv10_gap_without_spin_orbit_coupling_eV": 5.24, "spin_orbit_coupling_included": true, "bare_ionisation_energy_eV": 7.92, "bare_electron_affinity_eV": 1.47}, "fit": "1 cell of SrSiO₃(10-1) on 4 of CaMg₂N₂(10-11), with [010] along [1-210], in 95.4 Å² and 260 atoms; the film is strained by +3.4% and −1.0% in the plane and −0.4% along its normal", "values": {"valence_offset_eV": -4.14, "conduction_offset_eV": -0.99, "work_of_separation_J_per_m2": 0.69, "shortest_distance_across_A": 2.18, "interface_dipole_eV": -0.01, "alignment": "staggered (type II), with the lower conduction edge in SrSiO₃ and the higher valence edge in CaMg₂N₂"}, "standard_errors": {}, "definitions": {"valence_offset_eV": "The film's valence edge less the substrate's.", "conduction_offset_eV": "The film's conduction edge less the substrate's.", "work_of_separation_J_per_m2": "The energy to part the interface into two relaxed slabs, with the film still strained.", "shortest_distance_across_A": "The shortest distance between an atom of the substrate and one of the film.", "interface_dipole_eV": "How far joining raises the film's levels against the substrate's, from where a common vacuum level puts them."}, "search": ["the learned potential PET-MAD, with D3's dispersion, relaxed 32 placings, and has a work of separation of 0.85 J/m² for this one", "CaMg₂N₂ ends, before relaxing and in one cell of its face, in Mg, CaN at 0.7 Å, N at 1.0 Å, Mg at 1.7 Å", "SrSiO₃ ends, before relaxing and in one cell of its face, in O₂, Sr₂ at 1.0 Å, Si₂O₂ at 1.5 Å, O₄ at 1.7 Å"], "other_endings": [], "bonding": "shortest distance across 2.18 Å (O–Mg, the film's atom first); contacts within 1.17 times their covalent radii and 0.7 Å of both atoms' shortest: O–Mg 2.1 per nm² at 2.18 Å, O–Ca 2.1 per nm² at 2.25 Å, Sr–N 2.1 per nm² at 2.72 Å, Si–Mg 2.1 per nm² at 2.84–2.85 Å", "structure": {"cell_A": [[-7.046, 0.0, 0.0], [0.0, -13.536, 0.0], [0.0, 0.0, 51.84]], "symbols": "Mg N Ca N Mg Mg N Ca N Mg Mg N Ca N Mg Mg N Ca N Mg Mg N Ca N Mg Mg N Ca N Mg Mg N Ca N Mg Mg N Ca N Mg Mg N Ca N Mg Mg N Ca N Mg Mg N Ca N Mg Mg N Ca N Mg Mg N Ca N Mg Mg N Ca N Mg Mg N Ca N Mg Mg N Ca N Mg Mg N Ca N Mg Mg N Ca N Mg Mg N Ca N Mg Mg N Ca N Mg Mg N Ca N Mg Mg N Ca N Mg Mg N Ca N Mg Mg N Ca N Mg Mg N Ca N Mg Mg N Ca N Mg Mg N Ca N Mg Mg N Ca N Mg O O Sr Sr Si Si O O O O O O Sr Sr Si Si O O O O O O O O Si Si Sr Sr O O O O Sr Sr Si Si O O O O O O Sr Sr Si Si O O O O O O O O Si Si Sr Sr O O O O Sr Sr Si Si O O O O O O Sr Sr Si Si O O O O O O O O Si Si Sr Sr O O O O Sr Sr Si Si O O O O O O Sr Sr Si Si O O O O O O O O Si Si Sr Sr O O", "substrate_atoms": 140, "positions_from_the_learned_potential_A": [[-5.29, -4.42, 6.81], [-3.53, -3.47, 7.34], [-5.28, -1.42, 7.44], [-5.29, -6.39, 7.78], [-3.53, -5.45, 8.44], [-3.52, -2.97, 9.39], [-5.28, -2.02, 10.06], [-3.52, -0.13, 10.26], [-3.52, -4.98, 10.47], [-5.29, -4.02, 11.09], [-5.28, -1.59, 12.14], [-3.52, -0.64, 12.79], [-3.52, -5.5, 12.97], [-5.28, -3.6, 13.15], [-3.52, -2.64, 13.81], [-3.52, -0.22, 14.86], [-3.52, -6.03, 15.52], [-5.28, -4.13, 15.7], [-3.52, -2.22, 15.87], [-5.28, -1.27, 16.53], [-3.52, -5.61, 17.58], [-5.28, -4.65, 18.24], [-3.52, -2.75, 18.42], [-5.28, -0.85, 18.6], [-5.28, -6.66, 19.25], [-5.29, -4.22, 20.31], [-3.5, -3.26, 20.92], [-5.26, -1.39, 21.17], [-5.3, -6.24, 21.3], [-3.54, -5.29, 21.95], [-3.42, -2.84, 23.02], [-5.24, -1.91, 23.6], [-5.23, -6.85, 24.07], [-3.5, -4.8, 23.94], [-5.23, -3.88, 24.5], [-1.77, -4.42, 6.81], [-0.0, -3.47, 7.34], [-1.76, -1.42, 7.44], [-1.76, -6.39, 7.78], [-0.0, -5.45, 8.44], [-0.0, -2.97, 9.39], [-1.76, -2.02, 10.06], [-0.0, -0.13, 10.26], [-0.0, -4.98, 10.47], [-1.76, -4.02, 11.09], [-1.76, -1.59, 12.14], [-7.05, -0.64, 12.79], [-7.05, -5.5, 12.97], [-1.76, -3.6, 13.15], [-7.05, -2.64, 13.81], [-0.0, -0.22, 14.86], [-7.05, -6.03, 15.52], [-1.76, -4.13, 15.7], [-0.0, -2.22, 15.87], [-1.76, -1.27, 16.53], [-0.0, -5.61, 17.58], [-1.76, -4.65, 18.24], [-7.05, -2.75, 18.42], [-1.76, -0.85, 18.6], [-1.76, -6.66, 19.25], [-1.74, -4.23, 20.32], [-0.01, -3.25, 20.95], [-1.75, -1.34, 21.11], [-1.75, -6.24, 21.31], [-7.02, -5.3, 22.02], [-0.03, -2.84, 23.04], [-1.72, -1.9, 23.89], [-1.85, -6.81, 23.85], [-6.99, -4.81, 24.03], [-1.74, -4.02, 24.72], [-3.53, -11.19, 6.81], [-1.76, -10.24, 7.34], [-3.52, -8.19, 7.44], [-3.53, -13.15, 7.78], [-1.77, -12.21, 8.44], [-1.76, -9.74, 9.39], [-3.52, -8.79, 10.06], [-1.76, -6.9, 10.26], [-1.76, -11.75, 10.47], [-3.52, -10.79, 11.09], [-3.52, -8.36, 12.14], [-1.76, -7.4, 12.79], [-1.76, -12.27, 12.97], [-3.52, -10.37, 13.15], [-1.76, -9.41, 13.81], [-1.76, -6.98, 14.86], [-1.76, -12.8, 15.52], [-3.52, -10.89, 15.7], [-1.76, -8.99, 15.87], [-3.52, -8.04, 16.53], [-1.76, -12.38, 17.58], [-3.52, -11.42, 18.24], [-1.76, -9.52, 18.42], [-3.52, -7.62, 18.6], [-3.52, -13.43, 19.25], [-3.51, -10.99, 20.31], [-1.75, -10.02, 20.95], [-3.55, -8.16, 21.17], [-3.51, -13.01, 21.3], [-1.79, -12.07, 22.02], [-1.73, -9.61, 23.04], [-3.56, -8.68, 23.6], [-3.59, -0.08, 24.08], [-1.81, -11.58, 24.03], [-3.57, -10.65, 24.5], [-0.0, -11.19, 6.81], [-5.29, -10.24, 7.34], [-7.04, -8.19, 7.44], [-0.0, -13.15, 7.78], [-5.29, -12.21, 8.44], [-5.28, -9.74, 9.39], [-7.05, -8.79, 10.06], [-5.29, -6.9, 10.26], [-5.28, -11.75, 10.47], [-0.0, -10.79, 11.09], [0.0, -8.36, 12.14], [-5.28, -7.4, 12.79], [-5.28, -12.27, 12.97], [0.0, -10.37, 13.15], [-5.28, -9.41, 13.81], [-5.28, -6.98, 14.86], [-5.28, -12.8, 15.52], [-7.05, -10.89, 15.7], [-5.28, -8.99, 15.87], [-7.05, -8.04, 16.53], [-5.28, -12.38, 17.58], [-7.05, -11.42, 18.24], [-5.28, -9.52, 18.42], [-0.0, -7.62, 18.6], [-7.05, -13.43, 19.25], [-0.02, -11.0, 20.32], [-5.31, -10.02, 20.92], [-0.01, -8.11, 21.11], [-0.01, -13.0, 21.32], [-5.27, -12.06, 21.95], [-5.38, -9.61, 23.02], [-0.03, -8.67, 23.89], [-6.97, -0.03, 23.85], [-5.3, -11.57, 23.94], [-0.01, -10.79, 24.72], [-5.22, -5.12, 45.03], [-3.61, -11.9, 45.03], [-4.6, -9.91, 44.07], [-4.22, -3.14, 44.07], [-5.77, -5.96, 43.83], [-3.04, -12.73, 43.83], [-1.38, -12.67, 43.63], [-0.39, -5.9, 43.63], [-2.11, -3.79, 43.4], [-6.7, -10.56, 43.39], [-5.43, -7.52, 43.51], [-3.39, -0.75, 43.51], [-1.0, -1.58, 42.52], [-0.78, -8.35, 42.52], [-0.37, -11.79, 42.66], [-1.4, -5.02, 42.66], [-3.62, -11.87, 42.46], [-5.2, -5.1, 42.47], [-3.28, -9.31, 41.91], [-5.54, -2.54, 41.91], [-6.65, -12.91, 41.81], [-2.18, -6.14, 41.81], [-0.46, -4.2, 41.54], [-1.31, -10.97, 41.53], [-2.95, -10.81, 41.38], [-5.86, -4.04, 41.39], [-4.28, -7.08, 41.1], [-4.54, -0.32, 41.1], [-2.0, -1.12, 40.43], [-6.82, -7.89, 40.43], [-3.3, -11.38, 39.94], [-5.52, -4.61, 39.94], [-0.95, -5.56, 39.38], [-0.82, -12.33, 39.38], [-2.34, -1.84, 39.05], [-6.48, -8.61, 39.05], [-4.82, -8.49, 38.87], [-3.99, -1.72, 38.87], [-5.71, -13.29, 38.73], [-3.11, -6.52, 38.73], [-1.97, -3.36, 38.69], [-6.84, -10.13, 38.68], [-4.41, -11.03, 37.84], [-4.41, -4.26, 37.84], [-3.82, -7.64, 37.84], [-5.0, -0.88, 37.84], [-0.07, -7.65, 37.84], [-1.7, -0.87, 37.84], [-6.84, -5.16, 37.0], [-1.98, -11.93, 37.0], [-3.11, -8.77, 36.96], [-5.71, -2.0, 36.96], [-4.0, -0.03, 36.82], [-4.82, -6.8, 36.81], [-6.48, -6.68, 36.63], [-2.34, -13.44, 36.63], [-0.82, -2.96, 36.31], [-0.95, -9.73, 36.31], [-5.53, -10.61, 35.7], [-3.29, -3.84, 35.7], [-6.81, -7.42, 35.25], [-2.01, -0.65, 35.26], [-4.48, -1.53, 34.64], [-4.34, -8.3, 34.64], [-5.86, -11.35, 34.32], [-2.96, -4.58, 34.32], [-1.3, -4.46, 34.14], [-0.47, -11.23, 34.14], [-2.19, -9.26, 33.99], [-6.63, -2.49, 33.99], [-5.5, -12.87, 33.95], [-3.32, -6.1, 33.95], [-0.88, -7.0, 33.11], [-0.89, -0.23, 33.11], [-0.3, -3.61, 33.11], [-1.47, -10.38, 33.11], [-3.59, -3.61, 33.11], [-5.23, -10.38, 33.11], [-3.32, -1.13, 32.27], [-5.5, -7.9, 32.27], [-6.63, -4.74, 32.23], [-2.19, -11.5, 32.23], [-0.47, -9.53, 32.08], [-1.3, -2.77, 32.08], [-2.95, -2.65, 31.9], [-5.86, -9.41, 31.9], [-4.35, -12.51, 31.63], [-4.47, -5.74, 31.63], [-1.99, -6.64, 30.98], [-6.83, -13.4, 30.98], [-3.28, -3.33, 30.48], [-5.54, -10.1, 30.49], [-1.01, -10.96, 29.98], [-0.76, -4.19, 29.98], [-2.32, -7.19, 29.53], [-6.49, -0.42, 29.53], [-4.83, -0.33, 29.38], [-3.99, -7.1, 29.38], [-5.76, -5.18, 29.23], [-3.05, -11.95, 29.24], [-1.96, -8.67, 28.99], [-6.86, -1.9, 29.0], [-4.45, -2.84, 28.48], [-4.37, -9.61, 28.48], [-3.82, -13.03, 28.34], [-5.0, -6.26, 28.33], [-0.0, -12.75, 28.53], [-1.77, -5.98, 28.53], [-6.91, -10.71, 26.83], [-1.9, -3.94, 26.83], [-3.16, -0.68, 27.51], [-5.65, -7.45, 27.5], [-4.04, -5.28, 27.4], [-4.77, -12.05, 27.4], [-6.39, -12.22, 27.09], [-2.42, -5.45, 27.09], [-0.6, -8.36, 26.63], [-1.16, -1.59, 26.63], [-6.7, -13.38, 26.07], [-2.1, -6.6, 26.07]], "relaxed_positions_A": [[-5.29, -4.42, 6.81], [-3.53, -3.47, 7.34], [-5.28, -1.42, 7.44], [-5.29, -6.39, 7.78], [-3.53, -5.45, 8.44], [-3.52, -2.97, 9.39], [-5.28, -2.02, 10.06], [-3.52, -0.13, 10.26], [-3.52, -4.98, 10.47], [-5.29, -4.02, 11.09], [-5.28, -1.59, 12.14], [-3.52, -0.64, 12.79], [-3.52, -5.5, 12.97], [-5.28, -3.6, 13.15], [-3.52, -2.64, 13.81], [-3.52, -0.22, 14.86], [-3.52, -6.03, 15.52], [-5.28, -4.13, 15.7], [-3.52, -2.22, 15.87], [-5.28, -1.27, 16.53], [-3.52, -5.61, 17.58], [-5.28, -4.65, 18.24], [-3.52, -2.75, 18.42], [-5.28, -0.85, 18.6], [-5.28, -6.66, 19.25], [-5.3, -4.22, 20.31], [-3.51, -3.25, 20.94], [-5.27, -1.39, 21.17], [-5.3, -6.26, 21.32], [-3.55, -5.29, 21.96], [-3.43, -2.85, 23.03], [-5.26, -1.92, 23.62], [-5.23, -6.85, 24.05], [-3.53, -4.82, 23.96], [-5.26, -3.89, 24.49], [-1.77, -4.42, 6.81], [-0.0, -3.47, 7.34], [-1.76, -1.42, 7.44], [-1.76, -6.39, 7.78], [-0.0, -5.45, 8.44], [-0.0, -2.97, 9.39], [-1.76, -2.02, 10.06], [-0.0, -0.13, 10.26], [-0.0, -4.98, 10.47], [-1.76, -4.02, 11.09], [-1.76, -1.59, 12.14], [-7.05, -0.64, 12.79], [-7.05, -5.5, 12.97], [-1.76, -3.6, 13.15], [-7.05, -2.64, 13.81], [0.0, -0.22, 14.86], [-7.05, -6.03, 15.52], [-1.76, -4.13, 15.7], [0.0, -2.22, 15.87], [-1.76, -1.27, 16.53], [0.0, -5.61, 17.58], [-1.76, -4.65, 18.24], [-7.05, -2.75, 18.42], [-1.76, -0.85, 18.6], [-1.76, -6.66, 19.25], [-1.75, -4.24, 20.32], [-0.02, -3.25, 20.96], [-1.76, -1.35, 21.09], [-1.76, -6.25, 21.33], [-7.03, -5.3, 22.01], [-0.06, -2.85, 23.05], [-1.74, -1.91, 23.94], [-1.84, -6.8, 23.84], [-7.03, -4.81, 24.03], [-1.78, -4.05, 24.74], [-3.53, -11.19, 6.81], [-1.76, -10.24, 7.34], [-3.52, -8.19, 7.44], [-3.53, -13.15, 7.78], [-1.77, -12.21, 8.44], [-1.76, -9.74, 9.39], [-3.52, -8.79, 10.06], [-1.76, -6.9, 10.26], [-1.76, -11.75, 10.47], [-3.52, -10.79, 11.09], [-3.52, -8.36, 12.14], [-1.76, -7.4, 12.79], [-1.76, -12.27, 12.97], [-3.52, -10.37, 13.15], [-1.76, -9.41, 13.81], [-1.76, -6.98, 14.86], [-1.76, -12.8, 15.52], [-3.52, -10.89, 15.7], [-1.76, -8.99, 15.87], [-3.52, -8.04, 16.53], [-1.76, -12.38, 17.58], [-3.52, -11.42, 18.24], [-1.76, -9.52, 18.42], [-3.52, -7.62, 18.6], [-3.52, -13.43, 19.25], [-3.51, -10.99, 20.31], [-1.75, -10.02, 20.96], [-3.54, -8.16, 21.17], [-3.51, -13.03, 21.32], [-1.78, -12.07, 22.01], [-1.7, -9.61, 23.05], [-3.54, -8.69, 23.62], [-3.57, -0.08, 24.05], [-1.78, -11.58, 24.03], [-3.55, -10.66, 24.49], [-0.0, -11.19, 6.81], [-5.29, -10.24, 7.34], [-7.04, -8.19, 7.44], [-0.0, -13.15, 7.78], [-5.29, -12.21, 8.44], [-5.28, -9.74, 9.39], [-7.05, -8.79, 10.06], [-5.29, -6.9, 10.26], [-5.28, -11.75, 10.47], [-0.0, -10.79, 11.09], [0.0, -8.36, 12.14], [-5.28, -7.4, 12.79], [-5.28, -12.27, 12.97], [0.0, -10.37, 13.15], [-5.28, -9.41, 13.81], [-5.28, -6.98, 14.86], [-5.28, -12.8, 15.52], [-7.05, -10.89, 15.7], [-5.28, -8.99, 15.87], [-7.05, -8.04, 16.53], [-5.28, -12.38, 17.58], [-7.05, -11.42, 18.24], [-5.28, -9.52, 18.42], [0.0, -7.62, 18.6], [-7.05, -13.43, 19.25], [-0.01, -11.0, 20.32], [-5.3, -10.02, 20.94], [-0.0, -8.11, 21.09], [-0.01, -13.02, 21.33], [-5.26, -12.06, 21.96], [-5.37, -9.61, 23.03], [-0.02, -8.68, 23.94], [-6.97, -0.03, 23.84], [-5.28, -11.59, 23.96], [0.02, -10.81, 24.74], [-5.22, -5.11, 45.0], [-3.6, -11.88, 45.0], [-4.59, -9.9, 44.03], [-4.22, -3.13, 44.03], [-5.77, -5.95, 43.8], [-3.04, -12.72, 43.8], [-1.38, -12.65, 43.6], [-0.39, -5.89, 43.59], [-2.11, -3.78, 43.36], [-6.7, -10.55, 43.36], [-5.42, -7.51, 43.48], [-3.39, -0.74, 43.47], [-0.99, -1.57, 42.48], [-0.78, -8.34, 42.48], [-0.37, -11.77, 42.63], [-1.4, -5.01, 42.63], [-3.62, -11.86, 42.43], [-5.19, -5.09, 42.43], [-3.27, -9.3, 41.87], [-5.54, -2.53, 41.88], [-6.64, -12.9, 41.78], [-2.17, -6.13, 41.78], [-0.46, -4.19, 41.5], [-1.31, -10.96, 41.5], [-2.95, -10.79, 41.35], [-5.86, -4.03, 41.35], [-4.28, -7.07, 41.06], [-4.53, -0.3, 41.06], [-2.0, -1.11, 40.4], [-6.82, -7.88, 40.4], [-3.3, -11.37, 39.91], [-5.51, -4.6, 39.91], [-0.95, -5.55, 39.34], [-0.82, -12.32, 39.34], [-2.34, -1.83, 39.02], [-6.48, -8.6, 39.02], [-4.82, -8.48, 38.84], [-3.99, -1.71, 38.84], [-5.7, -13.28, 38.69], [-3.11, -6.51, 38.69], [-1.97, -3.35, 38.65], [-6.84, -10.12, 38.65], [-4.4, -11.02, 37.81], [-4.41, -4.25, 37.81], [-3.82, -7.63, 37.81], [-4.99, -0.86, 37.81], [-0.07, -7.63, 37.81], [-1.7, -0.86, 37.81], [-6.84, -5.15, 36.97], [-1.97, -11.91, 36.97], [-3.11, -8.76, 36.93], [-5.71, -1.99, 36.93], [-3.99, -0.02, 36.78], [-4.82, -6.79, 36.78], [-6.47, -6.67, 36.6], [-2.34, -13.43, 36.6], [-0.82, -2.95, 36.28], [-0.95, -9.72, 36.28], [-5.53, -10.6, 35.66], [-3.29, -3.83, 35.66], [-6.81, -7.4, 35.22], [-2.01, -0.64, 35.22], [-4.47, -1.52, 34.61], [-4.34, -8.29, 34.61], [-5.86, -11.34, 34.29], [-2.95, -4.57, 34.29], [-1.3, -4.45, 34.11], [-0.47, -11.22, 34.11], [-2.18, -9.25, 33.96], [-6.63, -2.48, 33.96], [-5.49, -12.85, 33.92], [-3.32, -6.09, 33.92], [-0.88, -6.98, 33.08], [-0.89, -0.22, 33.08], [-0.29, -3.6, 33.08], [-1.47, -10.37, 33.08], [-3.59, -3.6, 33.08], [-5.22, -10.37, 33.08], [-3.31, -1.12, 32.23], [-5.5, -7.88, 32.24], [-6.63, -4.73, 32.2], [-2.18, -11.49, 32.19], [-0.47, -9.52, 32.05], [-1.3, -2.76, 32.05], [-2.95, -2.63, 31.87], [-5.86, -9.4, 31.87], [-4.34, -12.49, 31.55], [-4.47, -5.72, 31.55], [-2.02, -6.7, 31.0], [-6.79, -13.47, 31.0], [-3.29, -3.34, 30.47], [-5.52, -10.11, 30.47], [-1.0, -10.94, 29.9], [-0.76, -4.17, 29.89], [-2.34, -7.24, 29.54], [-6.47, -0.47, 29.54], [-4.81, -0.38, 29.39], [-4.01, -7.15, 29.39], [-5.78, -5.23, 29.28], [-3.03, -12.0, 29.28], [-1.97, -8.71, 28.98], [-6.84, -1.95, 28.99], [-4.39, -2.86, 28.38], [-4.43, -9.63, 28.38], [-3.77, -13.08, 28.36], [-5.04, -6.32, 28.36], [0.04, -12.78, 28.55], [-1.8, -6.02, 28.55], [-6.84, -10.7, 26.91], [-1.97, -3.94, 26.91], [-3.08, -0.74, 27.56], [-5.73, -7.51, 27.56], [-4.08, -5.35, 27.41], [-4.73, -12.12, 27.41], [-6.36, -12.23, 27.11], [-2.45, -5.47, 27.11], [-0.64, -8.38, 26.57], [-1.13, -1.61, 26.57], [-6.74, -13.34, 26.06], [-2.07, -6.57, 26.06]], "largest_force_eV_per_A": 0.076}, "run_times": ["structure search with the learned potential PET-MAD and D3 (260 atoms): 624 s on 16 vCPUs (Intel Xeon).", "r²SCAN+rVV10 potentials and edges of a bulk crystal in our DFT code, 2 runs (5 to 30 atoms): 5 to 16 s each on 16 vCPUs (AMD EPYC).", "HSE06 band edges of a bulk crystal in our DFT code (5 atoms): 5 s on 16 vCPUs (AMD EPYC).", "HSE06 band edges of a bulk crystal in our DFT code (30 atoms): 9 s on 60 vCPUs (AMD EPYC).", "r²SCAN+rVV10 relaxation of a slab in our DFT code, 3 runs (120 to 260 atoms): 79 to 2,038 s each on 16 vCPUs (AMD EPYC, Intel Xeon).", "r²SCAN+rVV10 single point of a slab in our DFT code, 3 runs (120 to 260 atoms): 69 to 426 s each on 16 vCPUs (AMD EPYC, Intel Xeon)."]}